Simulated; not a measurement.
{"formula": "Fr5ReO6", "space_group": "C2/m", "property": "effective masses", "method": {"name": "r²SCAN without spin–orbit coupling or phonons, as the bare bands' conductivity masses, averaged over each edge's carriers at 300 K", "program": "The DFT code and BoltzTraP2 26.3.1"}, "notes": ["A carrier's mass is the harmonic mean over directions.", "The distance to the next band is the least at one k-point, among the states within 0.1 eV of the edge.", "Coordinates of k are in the reciprocal axes of the conventional cell.", "The remaining notes are on the crystal's structure and ground state.", "Nearly all the compounds of Fr from which the hull is built are copies of like elements' compounds, so a missing competing phase is likelier than usual.", "The gap in r²SCAN is typically 20 to 30% too narrow, by our tests."], "caution": "Some of these results are doubtful; see the notes after them.", "values": {"electron_mass_mₑ": 0.42, "electron_masses_by_direction_mₑ": {"at 8° from c": 0.41, "across that direction": 0.43}, "electron_density_of_states_mass_mₑ": 0.41, "effective_density_of_conduction_states_at_300_K_per_cm3": 6.6e+18, "conduction_bottom_at": "Γ", "distance_to_the_next_conduction_band_eV": 0.59, "hole_mass_mₑ": 6.7, "hole_masses_by_direction_mₑ": {"at 4° from [101]": 3.1, "at 6° from [10−1]": 14, "along b": 18}, "hole_density_of_states_mass_mₑ": 10, "effective_density_of_valence_states_at_300_K_per_cm3": 8.5e+20, "valence_top_at": "near k = (0.13, 0, 0.32)", "distance_to_the_next_valence_band_eV": 0.01}, "structure": {"cell": {"a": 7.073, "b": 12.408, "c": 6.81, "beta": 109.32}, "sites": [["Fr", "2a", 0, 0, 0], ["Fr", "4g", 0, 0.3397, 0], ["Fr", "4h", 0, 0.1679, 0.5], ["Re", "2d", 0, 0.5, 0.5], ["O", "4i", 0.3391, 0, 0.6776], ["O", "8j", 0.1659, 0.3923, 0.6689]], "relaxed_in": "r²SCAN", "starting_structure": "a guess, made by putting other elements into another crystal's structure, with its cell estimated from like compounds, by learned potentials and a fit to DFT's volumes"}, "ground_state": {"method": "r²SCAN", "program": "dft", "energy_above_hull_meV_per_atom": 16, "magnetic_order": "none"}, "notes_on_the_results": {"on_the_method": {"known_error": "We have no test on bands as narrow as its holes', whose masses depend strongly on the functional, and whose real carriers often hop as small polarons, while in our tests the electrons' masses of 12 semiconductors were 8% off HSE06's."}}, "run_times": {"this_property": ["r²SCAN single point with band energies, 5 runs (12 atoms, 36 k-points): from 6 s (bands at 64 k-points) to 47 s (bands at 320 k-points) on 16 vCPUs, summing to 2.5 min.", "r²SCAN single point with band energies, 2 runs (12 atoms, 36 k-points): 22 s (bands at 1 k-point) and 31 s (bands at 42 k-points) on 4 vCPUs (Intel Xeon).", "BoltzTraP2, band interpolation and Boltzmann transport (12 atoms, 7 bands, 636 irreducible k-points): 32 s on 4 vCPUs (Intel Xeon).", "Together these used 46 vCPU-minutes."]}}